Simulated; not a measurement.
{"solid": "PdP2", "about": "A crystal that was calculated as a possible film or rival in conductors' atomic layer deposition. It may be unstable, or no solid at these temperatures. It was relaxed from a database's structure, with no shaking. No other forms were searched, so this needn't be the lowest or the usual one.", "method": "Plane-wave PAW DFT, with no Hubbard U or spin–orbit coupling. rev-vdW-DF2 made the structures, and the other functionals are single points on those. Each energy had a search for lower electronic states, and is extrapolated to no smearing. optB88-vdW is close kin to rev-vdW-DF2, so their agreement shows little, and RPBE has no dispersion, which leaves layered and molecular crystals strained or unbound. Every functional's thermal terms come from rev-vdW-DF2's harmonic phonons (by phonopy), at a fixed volume, with no electronic, magnetic or configurational entropy. Melting, sublimation and other changes of phase are ignored.", "lab_check": "This sort of solid hasn't been checked against measurements here.", "formation_in_eV_an_atom": {"from": "solid Pd and black phosphorus", "static_energy": {"rev-vdW-DF2": -0.45, "r²SCAN+rVV10": -0.495, "optB88-vdW": -0.435, "RPBE": -0.454}, "agreement_on_that": "The methods agree on the sign, and range over 0.06 eV an atom, or 13% of their mean.", "enthalpy_at_298_K": {"rev-vdW-DF2": -0.448, "r²SCAN+rVV10": -0.492, "optB88-vdW": -0.432, "RPBE": -0.451}, "free_energy_at_200_°C": {"rev-vdW-DF2": -0.427, "r²SCAN+rVV10": -0.472, "optB88-vdW": -0.412, "RPBE": -0.431}, "free_energy_at_300_°C": {"rev-vdW-DF2": -0.422, "r²SCAN+rVV10": -0.467, "optB88-vdW": -0.407, "RPBE": -0.426}, "free_energy_at_400_°C": {"rev-vdW-DF2": -0.418, "r²SCAN+rVV10": -0.463, "optB88-vdW": -0.403, "RPBE": -0.421}}, "in_rev-vdW-DF2": {"space_group": "C2/c (15)", "volume_in_Å³_an_atom": 16.89, "shortest_distances_in_Å": {"Pd–Pd": 3.123, "P–P": 2.227, "P–Pd": 2.353}, "structure": {"cell": {"a_Å": 4.521, "b_Å": 4.521, "c_Å": 5.911, "alpha": 113.662, "beta": 113.662, "gamma": 81.427}, "fractional_positions": "P 0.0659 0.3120 0.3350; P 0.6880 0.9341 0.1650; P 0.3120 0.0659 0.8350; P 0.9341 0.6880 0.6650; Pd 0.5000 0.0000 0.5000; Pd 0.0000 0.5000 0.0000"}, "phonons": {"atoms_in_the_supercell": 30, "highest_in_cm⁻¹_with_no_LO–TO_splitting": 461, "zero_point_energy_in_eV_an_atom": 0.051, "entropy_at_298_K_in_J/K_a_mole_of_formula_units": 70.8}}, "Kohn–Sham_gap_in_eV_on_the_k-mesh,_which_can_miss_the_band_edges_or_a_crossing": {"rev-vdW-DF2": 0.39, "r²SCAN+rVV10": 0.57, "optB88-vdW": 0.44, "RPBE": 0.4}, "doubts": ["All four functionals make solid Pd a weak ferromagnet, which the real metal isn't. The energies of formation count from that state."], "run_times": ["rev-vdW-DF2 relaxation of a crystal (6 atoms): 12 s on 16 vCPUs (AMD EPYC).", "rev-vdW-DF2 single point, with a search for lower electronic states (6 atoms): 30 s on 16 vCPUs (Intel Xeon).", "r²SCAN+rVV10 single point, with a search for lower electronic states (6 atoms): 86 s on 16 vCPUs (Intel Xeon).", "optB88-vdW single point, with a search for lower electronic states (6 atoms): 61 s on 16 vCPUs (Intel Xeon).", "RPBE single point, with a search for lower electronic states (6 atoms): 44 s on 16 vCPUs (Intel Xeon).", "rev-vdW-DF2 forces for phonopy's finite displacements, in the DFT code (30 atoms): 84 s on 16 vCPUs (AMD EPYC)."]}